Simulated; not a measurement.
{"formula": "Ba2AlGe", "space_group": "Amm2", "property": "orbital make-up of the electronic states", "method": {"name": "r²SCAN, with Löwdin's projections of the states", "program": "our DFT code", "known_error": "In our tests on 61 crystals, our DFT code and VASP agreed within 0.05 eV on a centre and 1 point on a share nine times in ten, but another choice of orbitals often changes a share by 10 to 60% of itself, and typically moves a centre by 0.1 eV, or by 0.3 for an early metal's d and 0.7 for a metal's p."}, "notes": ["Our DFT code projects the states on free atoms' orbitals, made orthogonal by Löwdin's method, and our own script averages over energy, so counts and shares are approximate.", "A shell's centre is the mean energy of the middle 80% of its filled states, over all its element's atoms, and its marks are the means around their 10% and 90% points. Its count includes its share of the bonds, so a formally empty shell has one too.", "Energies are from the Fermi level, and states are counted down to −17 eV. A shell may have gaps between its marks, so its centre is a mean and needn't be a level. Weight in a distant band can pull a mark far out, and the centre too.", "Densities of states are of both spins, and are converged to about 5%, except beside narrow peaks and in dips. Those at the Fermi level are averaged over about 0.1 eV, so beside a steep edge they take in its tail.", "The rest of the states lies in shells that aren't named, such as most elements' outer s, or in no orbital, as between the atoms. Most metals' empty p shells aren't projected on, so their neighbours' counts and shares take in part of that weight.", "The empty d shell of Ba is projected on for the shares, and not for the counts.", "The d shell of Ba is wide enough to take in part of the neighbours' states, so its weight at the Fermi level can be too high.", "These states are calculated without spin–orbit coupling, which would split Ba 5p."], "caution": "The crystal's structure or ground state is in some doubt; see the notes after the results.", "values": {"filled_shells": {"Ba 5p": {"electrons_per_atom": 6.0, "centre_eV": -14.09, "lower_mark_eV": -14.4, "upper_mark_eV": -13.9}, "Al 3p": {"electrons_per_atom": 2.6, "centre_eV": -1.9, "lower_mark_eV": -8.3, "upper_mark_eV": -0.4}, "Ge 4s": {"electrons_per_atom": 1.5, "centre_eV": -7.96, "lower_mark_eV": -8.6, "upper_mark_eV": -4.5}, "Ge 4p": {"electrons_per_atom": 3.8, "centre_eV": -1.71, "lower_mark_eV": -4.5, "upper_mark_eV": -0.6}}, "states_at_the_fermi_level_per_eV_per_atom": 0.33, "mean_states_per_eV_per_atom_in_ranges_from_the_fermi_level": {"−1.5 to 0 eV": 0.71, "−0.3 to 0 eV": 0.31, "0 to 0.3 eV": 0.54, "0 to 1.5 eV": 0.74}, "shares_at_the_fermi_level_percent": {"Ba 5d": 57, "Al 3p": 26, "Ge 4p": 8, "the rest": 8}, "states_at_the_fermi_level_per_eV_per_atom_of_its_element": {"Ba 5d": 0.37, "Al 3p": 0.34, "Ge 4s": 0.002, "Ge 4p": 0.11}}, "structure": {"cell": {"a": 4.375, "b": 5.089, "c": 12.666}, "sites": [["Ba", "2a", 0, 0, 0], ["Ba", "2b", 0.5, 0, 0.28], ["Al", "2a", 0, 0, 0.6937], ["Ge", "2b", 0.5, 0, 0.577]], "relaxed_in": "r²SCAN", "starting_structure": "a guess, made by putting other elements into a known structure and scaling its cell"}, "ground_state": {"method": "r²SCAN", "program": "our DFT code", "energy_above_hull_meV_per_atom": 45, "magnetic_order": "ferromagnetic", "kind_of_order_is_decided_in_this_method": false}, "notes_on_the_results": {"notes": ["Within 1.5 eV of the Fermi level the density of states, per eV and atom and averaged over about 0.1 eV, is highest (1.24) at −0.60 eV. It stays above half of that from −2.18 to −0.43 eV, which reaches beyond those 1.5 eV. Within 1.5 eV of the Fermi level it is lowest (0.27) at −0.25 eV.", "The remaining notes are on the crystal's structure and ground state.", "The magnetic order is undecided, since no order with opposed spins was tried. DFT often gives a metal weak moments that the real one lacks, so this one's may not be real."]}, "run_times": {"this_property": ["Our DFT code, r²SCAN single point with density of states, 2 runs (4 atoms, 8×8×8 k-mesh, 2,940-point k-mesh for the density of states, spin-polarised): 52 to 62 s each on 16 vCPUs (AMD EPYC).", "Of these, the runs added for the analysis of the shells (methods run: r²SCAN) used 17 vCPU-minutes.", "Of these, the runs added for the analysis of the Fermi level (methods run: r²SCAN) used 14 vCPU-minutes.", "A calculation may also rest on runs that weren't added for it."]}}